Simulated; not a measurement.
{"series": "Local modes of C_Si–v_N in β-Si₃N₄, by charge", "what_changes": "the charge", "about": "These values are gathered from the members' own records, and the series may have further members that aren't given here. A pair of members is compared in the methods that have both. The methods disagree on it if two put it in opposite orders, each by more than any stated margin, and it's otherwise too close to tell if one is within that margin. Signs are counted likewise. A percentage is null where the mean size is within the margin. Agreement between methods doesn't show that they're right.", "quantities": [{"quantity": "the harmonic wavenumber of the highest local vibrational mode of the defect's light atoms and their neighbours, in cm⁻¹", "methods_and_checks": ["Plane-wave PAW DFT in VASP, by finite displacements, in cells of 64 to 224 sites. Each method relaxes the defect itself, on one fixed lattice. A mode counts as local only outside the host's phonon bands, so a defect with none may still vibrate faster than one whose mode lies in a gap between them. Another method's value is for the mode that is highest in r²SCAN, though it may not be that method's own highest. It's r²SCAN's value times their ratio, which may be from a smaller cell or fewer k-points. A small v is a vacancy. For modes of heavier atoms, r²SCAN passed a check against 45 measured lines in semiconductors, with none in an oxide. It found no mode for one. Its harmonic values of the rest were 2.0% off on average and 9% at worst, and its changes between defects in one host were 8% off, with the right sign in 269 of the 270 that were over 3%. HSE06 was about 2% off, and PBEsol and RPBE 3 to 4% too low."], "members": [{"member": "-2", "note": "In r²SCAN no such mode was found. The defect's other atoms may have a mode that lies higher, and above the bands."}, {"member": "0", "note": "In r²SCAN no such mode was found."}, {"member": "+1", "note": "In r²SCAN it lies 15% above the host's phonon bands. The light atom with the largest share is C (63%), which is nearest to N at 1.38 Å and N at 1.40 Å.", "r²SCAN": 1290.0, "HSE06": 1321.0, "PBEsol": 1294.0, "RPBE": 1287.0}, {"member": "+3", "note": "In r²SCAN it lies 15% above the host's phonon bands. The light atom with the largest share is C (63%), which is nearest to N at 1.38 Å and N at 1.40 Å.", "r²SCAN": 1289.0, "HSE06": 1320.0, "PBEsol": 1296.0, "RPBE": 1288.0}], "agreement": {"margin": 10.0, "all methods": {"on_each_member's_sign": {"agree": 2, "disagree": 0}, "on_each_pair's_order": {"agree": 0, "disagree": 0, "too_close_to_tell": 1}}, "HSE06 against r²SCAN": {"on_each_member's_sign": {"agree": 2, "disagree": 0}, "on_each_pair's_order": {"agree": 0, "disagree": 0, "too_close_to_tell": 1}, "mean_difference": 31.0, "mean_absolute_difference_as_percent_of_the_mean_size": 2.4, "mean_absolute_difference_in_changes_between_members_as_percent_of_their_mean_size": null}, "PBEsol against r²SCAN": {"on_each_member's_sign": {"agree": 2, "disagree": 0}, "on_each_pair's_order": {"agree": 0, "disagree": 0, "too_close_to_tell": 1}, "mean_difference": 5.5, "mean_absolute_difference_as_percent_of_the_mean_size": 0.4, "mean_absolute_difference_in_changes_between_members_as_percent_of_their_mean_size": null}, "RPBE against r²SCAN": {"on_each_member's_sign": {"agree": 2, "disagree": 0}, "on_each_pair's_order": {"agree": 0, "disagree": 0, "too_close_to_tell": 1}, "mean_difference": -2.0, "mean_absolute_difference_as_percent_of_the_mean_size": 0.2, "mean_absolute_difference_in_changes_between_members_as_percent_of_their_mean_size": null}}}]}